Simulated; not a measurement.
{"formula": "CaEu2MoO6", "space_group": "P2_1/c", "property": "magnetic ground state among collinear orders", "method": {"name": "r²SCAN", "program": "dft", "known_error": "On compounds whose moments are Eu's in our tests, it told rightly whether a magnet has a net moment or is an antiferromagnet in 40 of 65, gave a net moment to 25 of the 51 antiferromagnets, and gave moments to all 6 that have no magnetic order. Its competing phases and elements may have used any of our builds. Put on one zero, their energies agreed within 0.13 meV per atom in nine of ten, but about one magnetic run in fifty ended in another state."}, "notes": ["The moments are spins alone, and a site's is that within a sphere whose radius is about 0.4 of its atom's shortest bond. That holds only a third to three quarters of a 4d or 5d ion's spin.", "The polarisation is averaged over about 0.1 eV.", "r²SCAN can make the volume of a compound of divalent Eu 5% too small.", "r²SCAN can give a metal moments that are too large, or that the real one lacks, and can choose the wrong order."], "caution": "Some of these results are doubtful; see the notes after them.", "structure": {"cell": {"a": 5.641, "b": 5.881, "c": 9.859, "beta": 124.76}, "sites": [["Ca", "2a", 0, 0, 0], ["Eu", "4e", 0.2652, 0.0589, 0.7487], ["Mo", "2d", 0.5, 0, 0.5], ["O", "4e", 0.1652, 0.0401, 0.2714], ["O", "4e", 0.2681, 0.6804, 0.0497], ["O", "4e", 0.3878, 0.2235, 0.0622]], "relaxed_in": "r²SCAN", "starting_structure": "a guess, made by putting other elements into another crystal's structure, and relaxing or resizing it with learned potentials"}, "values": {"magnetic_order": "ferromagnetic", "kind_of_order_is_decided_in_this_method": true, "net_moment_μB_per_formula_unit": 14.0, "magnetisation_T": 1.21, "site_moments_μB": {"Eu": 6.46, "Mo": 0.38}, "spin_polarisation_at_fermi_level_percent": 100, "whole_band_gap_of_the_insulating_spin_eV": 3.36, "list_of_orders": [{"order": "parallel spins", "energy_meV_per_magnetic_atom": 0}, {"order": "spins opposed in all of the Mo–Mo pairs at 5.64 Å, half at 5.74 Å and none of the Eu–Eu pairs at 3.95 Å", "energy_meV_per_magnetic_atom": 8.0}, {"order": "spins opposed in all of the Mo–Mo pairs at 5.64 Å, half at 5.74 Å and all of the Eu–Eu pairs at 3.95 Å", "energy_meV_per_magnetic_atom": 9.7}]}, "ground_state": {"method": "r²SCAN", "program": "dft", "energy_above_hull_meV_per_atom": 0}, "notes_on_the_results": {"notes": ["By their coarse meshes of k-points, the list's energies can be several meV off.", "This is the lowest state found from 11 collinear starts. The list's distances and energies, per Eu or Mo atom, are from rougher runs with fewer k-points, on the structure relaxed from parallel spins. With the two compared states relaxed and with the full k-points, the best other state lies 7.6 meV per Eu or Mo atom higher. The list leaves out further states, from +15.2 up.", "It is a half-metal, with its gap in the minority spin. r²SCAN puts europium's filled 4f states too high, which often closes a gap, and then makes its magnetic order and spin polarisation unreliable. In that functional the crystal's electrons nearly fill whole bands, so the real one may well be a semiconductor."]}}